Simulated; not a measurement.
{"material": "Immm Rb₂PtS₂(001) on Pbcn Rh₂O₃(100)", "family": "junctions of semiconductors and insulators", "design": {"substrate": "Rh2O3", "film": "Rb2PtS2", "fit": 1}, "method": "One abrupt interface between two stoichiometric slabs in vacuum, at 0 K, with the film strained to the substrate. Indices are on the axes of each space group's standard setting. Each crystal was relaxed beforehand in r²SCAN+rVV10 in VASP. The learned potential PET-MAD ranked its faces and endings, and with D3 chose the arrangement, and but for magnetic metals and some other magnets set the film's thinning and inner displacements and each slab's far face, which DFT holds as they are. r²SCAN+rVV10 in our DFT code (PAW, 480 eV, dipole correction) relaxed up to 6 Å on each side of the interface, and the same atoms of each slab alone, for up to three pairs of endings. The values are those of the pair with the highest work of separation less the cost of its two cuts, which is the potential's less what the bare slabs gain in DFT. Band edges are those of the unstrained bulk crystals in HSE06, plus any spin–orbit shift from r²SCAN in VASP, lined up by the atoms' potentials in each slab's middle, and followed to the interface along any field there.", "check_against_measurements": {"summary": "The valence offsets were compared with published measurements on 103 pairs, whatever face was measured, and the conduction offsets on 40, many of them derived from measured gaps. They were 0.91 and 0.93 eV off (root mean square). Half of the valence offsets were within 0.38 eV, but 19 missed by over 1 eV, and the worst by 3.9 eV. Sorted afterwards, those with a face that is said to be made neutral by a partly filled plane, or with a warning of a field, did no better than predicting no change, and those with a gap of over 6 eV were about 1.2 eV off. The work and the dipole are unchecked. About a fifth of the library was added after this comparison: most of its magnets, ordered alloys and semimetals, every crystal of over 24 atoms, and those with Pr, Nd or a noble gas.", "properties": {"valence offset": {"bar": "missed, with a mean error in a change of 0.92 eV, against a bar of 0.35 and 1.76 for predicting no change", "least_change_taken_as_resolved": "0.95 eV"}, "conduction offset": {"bar": "missed, with a mean error in a change of 0.70 eV, against a bar of 0.35 and 1.42 for predicting no change", "least_change_taken_as_resolved": "0.95 eV"}}}, "known_limit": "Our DFT code often warns that a k-mesh, which is shifted off Γ, lacks the crystal's symmetry. For 107 bulk crystals with that warning, the HSE06 gaps were within 0.1 eV of VASP's. Its effect on the slabs is untested.", "warnings": ["Nothing tests how far the two crystals would react in time, or whether this interface could be grown. Other faces, endings or oxygen contents can give very different values."], "caution": "Some of these results are doubtful; see the notes after them.", "substrate": {"formula": "Rh2O3", "space_group": "Pbcn", "lattice_lengths_A": [7.244, 5.177, 5.38], "face": "(100)", "cells_in_the_ending": 1, "outer_planes_before_relaxing": "O₂, Rh₂ at 0.3 Å, O₂ at 1.1 Å, Rh₂ at 1.9 Å", "on_the_relaxed_bare_face": "each element's outermost atom lies at a depth of 0.0 Å for O and 0.3 Å for Rh", "hse06_gap_eV": 2.56, "r2scan_rvv10_gap_without_spin_orbit_coupling_eV": 0.99, "spin_orbit_coupling_included": true, "bare_ionisation_energy_eV": 6.06, "bare_electron_affinity_eV": 3.5}, "film": {"formula": "Rb2PtS2", "space_group": "Immm", "lattice_lengths_A": [3.641, 7.262, 9.792], "face": "(001)", "cells_in_the_ending": 1, "outer_planes_before_relaxing": "Rb, PtS₂ at 1.9 Å", "on_the_relaxed_bare_face": "each element's outermost atom lies at a depth of 0.0 Å for Rb, 1.6 Å for S and 1.6 Å for Pt", "note": "The lattice lengths are the unstrained crystal's, and the bare levels the strained film's.", "hse06_gap_eV": 2.41, "r2scan_rvv10_gap_without_spin_orbit_coupling_eV": 1.5, "spin_orbit_coupling_included": true, "bare_ionisation_energy_eV": 2.5, "bare_electron_affinity_eV": 0.09}, "fit": "2 cells of Rb₂PtS₂(001) on 2 of Rh₂O₃(100), with [100] along [011], in 55.7 Å² and 190 atoms; the film is strained by +4.6% and +0.7% in the plane and −1.1% along its normal", "values": {"valence_offset_eV": -0.82, "conduction_offset_eV": -0.97, "work_of_separation_J_per_m2": 1.13, "shortest_distance_across_A": 2.36, "interface_dipole_eV": -4.38, "alignment": "staggered (type II), with the lower conduction edge in Rb₂PtS₂ and the higher valence edge in Rh₂O₃"}, "standard_errors": {}, "definitions": {"valence_offset_eV": "The film's valence edge less the substrate's.", "conduction_offset_eV": "The film's conduction edge less the substrate's.", "work_of_separation_J_per_m2": "The energy to part the interface into two relaxed slabs, with the film still strained.", "shortest_distance_across_A": "The shortest distance between an atom of the substrate and one of the film.", "interface_dipole_eV": "How far joining raises the film's levels against the substrate's, from where a common vacuum level puts them."}, "search": ["the learned potential PET-MAD, with D3's dispersion, relaxed 32 placings, and has a work of separation of 1.23 J/m² for this one", "Rh₂O₃ ends, before relaxing and in one cell of its face, in O₂, Rh₂ at 0.3 Å, O₂ at 1.1 Å, Rh₂ at 1.9 Å", "Rb₂PtS₂ ends, before relaxing and in one cell of its face, in Rb, PtS₂ at 1.9 Å"], "other_endings": [], "bonding": "shortest distance across 2.36 Å (S–Rh, the film's atom first); contacts within 1.17 times their covalent radii and 0.7 Å of both atoms' shortest: S–Rh 7.2 per nm² at 2.36–2.65 Å, Rb–O 7.2 per nm² at 2.39–3.05 Å", "structure": {"cell_A": [[5.177, 5.38, 0.0], [-5.177, 5.38, 0.0], [0.0, 0.0, 61.44]], "symbols": "O O Rh Rh O O Rh Rh O O O O Rh Rh O O Rh Rh O O O O Rh Rh O O Rh Rh O O O O Rh Rh O O Rh Rh O O O O Rh Rh O O Rh Rh O O O O Rh Rh O O Rh Rh O O O O Rh Rh O O Rh Rh O O O O Rh Rh O O Rh Rh O O O O Rh Rh O O Rh Rh O O O O Rh Rh O O Rh Rh O O O O Rh Rh O O Rh Rh O O O O Rh Rh O O Rh Rh O O O O Rh Rh O O Rh Rh O O O O Rh Rh O O Rh Rh O O Rb Pt S S Rb Rb Pt S S Rb Rb Pt S S Rb Rb Pt S S Rb Rb Pt S S Rb Rb Pt S S Rb Rb Pt S S Rb Rb Pt S S Rb Rb Pt S S Rb Rb Pt S S Rb", "substrate_atoms": 140, "positions_from_the_learned_potential_A": [[0.54, 2.04, 6.9], [-0.54, 10.11, 6.9], [-3.96, 5.58, 7.24], [-1.22, 8.27, 7.24], [2.32, 4.04, 7.9], [-2.32, 6.73, 7.9], [3.86, 5.21, 8.72], [1.31, 2.52, 8.72], [-0.56, 8.65, 9.08], [0.55, 0.58, 9.08], [-2.05, 5.99, 10.5], [2.04, 3.3, 10.5], [-1.3, 7.9, 10.83], [1.3, 5.21, 10.83], [0.26, 1.34, 11.6], [-0.26, 9.41, 11.61], [1.3, 2.85, 12.38], [-1.3, 5.54, 12.38], [2.04, 4.77, 12.7], [-2.04, 7.46, 12.7], [0.55, 2.08, 14.13], [-0.55, 10.15, 14.13], [-3.88, 5.54, 14.45], [-1.29, 8.23, 14.45], [2.33, 4.04, 15.23], [-2.33, 6.73, 15.23], [3.88, 5.22, 16.0], [1.29, 2.53, 16.0], [-0.55, 8.68, 16.32], [0.55, 0.61, 16.32], [-2.04, 5.99, 17.75], [2.04, 3.3, 17.75], [-1.3, 7.91, 18.07], [1.3, 5.22, 18.07], [0.26, 1.34, 18.85], [-0.26, 9.42, 18.85], [1.3, 2.85, 19.62], [-1.3, 5.54, 19.62], [2.04, 4.77, 19.94], [-2.04, 7.46, 19.94], [0.55, 2.08, 21.37], [-0.55, 10.15, 21.37], [-3.88, 5.54, 21.7], [-1.29, 8.23, 21.7], [2.33, 4.04, 22.47], [-2.33, 6.73, 22.47], [3.88, 5.22, 23.24], [1.29, 2.53, 23.24], [-0.55, 8.68, 23.57], [0.55, 0.61, 23.57], [-2.04, 5.99, 24.99], [2.04, 3.3, 24.99], [-1.3, 7.91, 25.32], [1.3, 5.22, 25.32], [0.26, 1.35, 26.09], [-0.26, 9.42, 26.1], [1.3, 2.86, 26.86], [-1.3, 5.55, 26.85], [2.05, 4.77, 27.2], [-2.05, 7.45, 27.18], [0.58, 2.13, 28.62], [4.59, 4.81, 28.61], [-3.89, 5.54, 28.97], [-1.31, 8.23, 28.95], [2.31, 4.02, 29.85], [-2.33, 6.7, 29.79], [3.95, 5.12, 30.57], [1.28, 2.42, 30.56], [-0.57, 8.66, 30.71], [0.55, 0.58, 30.77], [0.54, 7.42, 6.9], [-0.54, 4.73, 6.9], [1.22, 5.58, 7.24], [-1.22, 2.89, 7.24], [-2.86, 4.04, 7.9], [2.85, 6.73, 7.9], [-1.31, 5.21, 8.72], [1.31, 7.9, 8.72], [-0.56, 3.27, 9.08], [0.55, 5.96, 9.08], [3.13, 5.99, 10.5], [-3.13, 3.3, 10.5], [-1.3, 2.52, 10.83], [-3.87, 5.21, 10.83], [0.26, 6.72, 11.6], [-0.26, 4.03, 11.61], [1.3, 8.23, 12.38], [3.88, 5.54, 12.38], [-3.14, 4.77, 12.7], [3.14, 7.46, 12.7], [0.55, 7.46, 14.13], [-0.55, 4.77, 14.13], [1.29, 5.54, 14.45], [-1.29, 2.85, 14.45], [-2.85, 4.04, 15.23], [2.85, 6.73, 15.23], [-1.29, 5.22, 16.0], [1.29, 7.91, 16.0], [-0.55, 3.3, 16.32], [0.55, 5.99, 16.32], [3.14, 5.99, 17.75], [-3.14, 3.3, 17.75], [-1.3, 2.53, 18.07], [-3.88, 5.22, 18.07], [0.26, 6.73, 18.85], [-0.26, 4.04, 18.85], [1.3, 8.23, 19.62], [3.88, 5.54, 19.62], [-3.14, 4.77, 19.94], [3.14, 7.46, 19.94], [0.55, 7.46, 21.37], [-0.55, 4.77, 21.37], [1.29, 5.54, 21.7], [-1.29, 2.85, 21.7], [-2.85, 4.04, 22.47], [2.85, 6.73, 22.47], [-1.29, 5.22, 23.24], [1.29, 7.91, 23.24], [-0.55, 3.3, 23.57], [0.55, 5.99, 23.57], [3.14, 5.99, 24.99], [-3.14, 3.3, 24.99], [-1.3, 2.53, 25.32], [-3.88, 5.22, 25.32], [0.26, 6.73, 26.09], [-0.26, 4.04, 26.09], [1.31, 8.24, 26.86], [3.87, 5.55, 26.87], [-3.13, 4.77, 27.19], [3.14, 7.46, 27.21], [0.59, 7.51, 28.6], [-0.56, 4.83, 28.6], [1.31, 5.57, 28.98], [-1.28, 2.88, 28.99], [-2.85, 4.04, 29.82], [2.88, 6.73, 29.89], [-1.26, 5.21, 30.53], [1.21, 7.9, 30.55], [-0.46, 3.38, 30.75], [0.49, 6.07, 30.71], [0.53, 6.15, 54.54], [3.12, 3.46, 52.95], [0.31, 9.12, 52.96], [3.33, 5.86, 52.96], [0.53, 6.15, 51.01], [4.41, 4.8, 49.93], [1.82, 7.49, 48.06], [1.61, 5.09, 48.06], [-0.55, 7.21, 48.06], [4.41, 4.81, 46.22], [0.53, 6.15, 45.06], [3.12, 3.46, 43.22], [0.32, 9.13, 43.22], [3.33, 5.86, 43.22], [0.53, 6.15, 41.38], [4.41, 4.81, 40.22], [1.82, 7.49, 38.37], [1.61, 5.09, 38.38], [-0.55, 7.21, 38.38], [4.42, 4.73, 36.48], [0.47, 6.24, 35.57], [-1.26, 7.8, 33.16], [1.06, 8.16, 32.97], [4.15, 4.78, 33.15], [1.33, 4.99, 32.72], [-2.06, 3.46, 54.54], [0.53, 0.77, 52.95], [-2.28, 6.43, 52.96], [0.74, 3.17, 52.96], [-2.06, 3.46, 51.01], [1.82, 2.11, 49.93], [-0.77, 4.8, 48.06], [-0.98, 2.4, 48.06], [-3.14, 4.52, 48.06], [1.82, 2.12, 46.22], [-2.06, 3.46, 45.06], [0.53, 0.77, 43.22], [-2.27, 6.44, 43.22], [0.74, 3.17, 43.22], [-2.06, 3.46, 41.38], [1.82, 2.12, 40.22], [-0.77, 4.8, 38.37], [-0.98, 2.4, 38.38], [-3.14, 4.52, 38.38], [1.85, 2.03, 36.4], [-2.1, 3.57, 35.57], [-3.87, 5.14, 33.16], [-1.6, 5.46, 32.87], [1.62, 2.12, 33.02], [-1.3, 2.27, 32.72]], "relaxed_positions_A": [[0.54, 2.04, 6.9], [-0.54, 10.11, 6.9], [-3.96, 5.58, 7.24], [-1.22, 8.27, 7.24], [2.32, 4.04, 7.9], [-2.32, 6.73, 7.9], [3.86, 5.21, 8.72], [1.31, 2.52, 8.72], [-0.56, 8.65, 9.08], [0.55, 0.58, 9.08], [-2.05, 5.99, 10.5], [2.04, 3.3, 10.5], [-1.3, 7.9, 10.83], [1.3, 5.21, 10.83], [0.26, 1.34, 11.6], [-0.26, 9.41, 11.61], [1.3, 2.85, 12.38], [-1.3, 5.54, 12.38], [2.04, 4.77, 12.7], [-2.04, 7.46, 12.7], [0.55, 2.08, 14.13], [-0.55, 10.15, 14.13], [-3.88, 5.54, 14.45], [-1.29, 8.23, 14.45], [2.33, 4.04, 15.23], [-2.33, 6.73, 15.23], [3.88, 5.22, 16.0], [1.29, 2.53, 16.0], [-0.55, 8.68, 16.32], [0.55, 0.61, 16.32], [-2.04, 5.99, 17.75], [2.04, 3.3, 17.75], [-1.3, 7.91, 18.07], [1.3, 5.22, 18.07], [0.26, 1.34, 18.85], [-0.26, 9.42, 18.85], [1.3, 2.85, 19.62], [-1.3, 5.54, 19.62], [2.04, 4.77, 19.94], [-2.04, 7.46, 19.94], [0.55, 2.08, 21.37], [-0.55, 10.15, 21.37], [-3.88, 5.54, 21.7], [-1.29, 8.23, 21.7], [2.33, 4.04, 22.47], [-2.33, 6.73, 22.47], [3.88, 5.22, 23.24], [1.29, 2.53, 23.24], [-0.55, 8.68, 23.57], [0.55, 0.61, 23.57], [-2.04, 5.99, 24.99], [2.04, 3.3, 24.99], [-1.3, 7.91, 25.32], [1.3, 5.22, 25.32], [0.26, 1.35, 26.09], [-0.26, 9.42, 26.09], [1.3, 2.86, 26.86], [-1.3, 5.55, 26.85], [2.05, 4.77, 27.2], [-2.06, 7.45, 27.18], [0.57, 2.12, 28.61], [4.58, 4.81, 28.61], [-3.89, 5.53, 28.96], [-1.32, 8.22, 28.94], [2.31, 4.02, 29.84], [-2.34, 6.7, 29.77], [3.95, 5.11, 30.55], [1.28, 2.42, 30.54], [-0.58, 8.66, 30.72], [0.55, 0.58, 30.76], [0.54, 7.42, 6.9], [-0.54, 4.73, 6.9], [1.22, 5.58, 7.24], [-1.22, 2.89, 7.24], [-2.86, 4.04, 7.9], [2.85, 6.73, 7.9], [-1.31, 5.21, 8.72], [1.31, 7.9, 8.72], [-0.56, 3.27, 9.08], [0.55, 5.96, 9.08], [3.13, 5.99, 10.5], [-3.13, 3.3, 10.5], [-1.3, 2.52, 10.83], [-3.87, 5.21, 10.83], [0.26, 6.72, 11.6], [-0.26, 4.03, 11.61], [1.3, 8.23, 12.38], [3.88, 5.54, 12.38], [-3.14, 4.77, 12.7], [3.14, 7.46, 12.7], [0.55, 7.46, 14.13], [-0.55, 4.77, 14.13], [1.29, 5.54, 14.45], [-1.29, 2.85, 14.45], [-2.85, 4.04, 15.23], [2.85, 6.73, 15.23], [-1.29, 5.22, 16.0], [1.29, 7.91, 16.0], [-0.55, 3.3, 16.32], [0.55, 5.99, 16.32], [3.14, 5.99, 17.75], [-3.14, 3.3, 17.75], [-1.3, 2.53, 18.07], [-3.88, 5.22, 18.07], [0.26, 6.73, 18.85], [-0.26, 4.04, 18.85], [1.3, 8.23, 19.62], [3.88, 5.54, 19.62], [-3.14, 4.77, 19.94], [3.14, 7.46, 19.94], [0.55, 7.46, 21.37], [-0.55, 4.77, 21.37], [1.29, 5.54, 21.7], [-1.29, 2.85, 21.7], [-2.85, 4.04, 22.47], [2.85, 6.73, 22.47], [-1.29, 5.22, 23.24], [1.29, 7.91, 23.24], [-0.55, 3.3, 23.57], [0.55, 5.99, 23.57], [3.14, 5.99, 24.99], [-3.14, 3.3, 24.99], [-1.3, 2.53, 25.32], [-3.88, 5.22, 25.32], [0.26, 6.73, 26.09], [-0.26, 4.04, 26.09], [1.3, 8.24, 26.86], [3.87, 5.55, 26.87], [-3.13, 4.76, 27.19], [3.13, 7.46, 27.21], [0.58, 7.51, 28.59], [-0.57, 4.82, 28.58], [1.3, 5.56, 28.96], [-1.29, 2.87, 28.97], [-2.85, 4.03, 29.82], [2.88, 6.73, 29.87], [-1.27, 5.2, 30.51], [1.2, 7.9, 30.54], [-0.45, 3.4, 30.71], [0.47, 6.09, 30.67], [0.6, 6.08, 54.48], [3.19, 3.39, 52.89], [0.38, 9.05, 52.9], [3.4, 5.79, 52.9], [0.6, 6.09, 50.95], [4.48, 4.74, 49.87], [1.89, 7.43, 48.0], [1.68, 5.02, 48.0], [-0.48, 7.14, 48.0], [4.48, 4.74, 46.16], [0.6, 6.08, 45.0], [3.19, 3.39, 43.15], [0.38, 9.06, 43.16], [3.4, 5.79, 43.16], [0.6, 6.08, 41.31], [4.48, 4.74, 40.16], [1.89, 7.43, 38.31], [1.68, 5.02, 38.31], [-0.48, 7.14, 38.31], [4.53, 4.62, 36.35], [0.52, 6.16, 35.46], [-1.27, 7.81, 33.15], [1.07, 8.18, 32.96], [4.14, 4.79, 33.17], [1.33, 4.98, 32.61], [-1.99, 3.39, 54.48], [0.6, 0.7, 52.89], [-2.21, 6.36, 52.9], [0.81, 3.1, 52.9], [-1.99, 3.4, 50.95], [1.89, 2.04, 49.87], [-0.7, 4.74, 48.0], [-0.91, 2.33, 48.0], [-3.07, 4.45, 48.0], [1.89, 2.05, 46.16], [-1.99, 3.39, 45.0], [0.6, 0.7, 43.15], [-2.2, 6.37, 43.16], [0.81, 3.1, 43.16], [-1.99, 3.39, 41.31], [1.89, 2.05, 40.16], [-0.7, 4.74, 38.31], [-0.91, 2.33, 38.31], [-3.07, 4.45, 38.31], [1.94, 1.93, 36.24], [-2.04, 3.5, 35.46], [-3.88, 5.15, 33.15], [-1.61, 5.47, 32.83], [1.62, 2.13, 32.98], [-1.3, 2.24, 32.61]], "largest_force_eV_per_A": 0.028}, "notes_on_the_results": {"warnings": ["The slab of Rh₂O₃ carries a field, by which its levels are put 0.16 eV higher at the interface than in its middle. The values are less sure for that.", "The joined cell has rearranged, moving an atom of Rb in Rb₂PtS₂ by 1.7 Å, and another search could end elsewhere."]}, "run_times": ["structure search with the learned potential PET-MAD and D3 (190 atoms): 439 s on 16 vCPUs (AMD EPYC).", "r²SCAN+rVV10 potentials and edges of a bulk crystal in our DFT code, 2 runs (5 to 20 atoms): 10 to 21 s each on 16 vCPUs (AMD EPYC, Intel Xeon).", "HSE06 band edges of a bulk crystal in our DFT code (20 atoms): 6 s on 60 vCPUs (AMD EPYC).", "HSE06 band edges of a bulk crystal in our DFT code (5 atoms): 13 s on 16 vCPUs (AMD EPYC).", "r²SCAN+rVV10 relaxation of a slab in our DFT code, 3 runs (50 to 190 atoms): 20 to 517 s each on 16 vCPUs (AMD EPYC, Intel Xeon).", "r²SCAN+rVV10 single point of a slab in our DFT code (190 atoms): 309 s on 60 vCPUs (Intel Xeon).", "r²SCAN+rVV10 single point of a slab in our DFT code, 2 runs (50 to 140 atoms): 40 to 187 s each on 16 vCPUs (Intel Xeon)."]}